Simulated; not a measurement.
{"material": "P4₂/mbc SeO₂(100) on I4₁/amd ZrSiO₄(110)", "family": "junctions of semiconductors and insulators", "design": {"substrate": "ZrSiO4", "film": "SeO2", "fit": 1}, "method": "One abrupt interface between two stoichiometric slabs in vacuum, at 0 K, with the film strained to the substrate. Indices are on the axes of each space group's standard setting. Each crystal was relaxed beforehand in r²SCAN+rVV10 in VASP. The learned potential PET-MAD ranked its faces and endings, and with D3 chose the arrangement, and but for magnetic metals and some other magnets set the film's thinning and inner displacements and each slab's far face, which DFT holds as they are. r²SCAN+rVV10 in our DFT code (PAW, 480 eV, dipole correction) relaxed up to 6 Å on each side of the interface, and the same atoms of each slab alone, for up to three pairs of endings. The values are those of the pair with the highest work of separation less the cost of its two cuts, which is the potential's less what the bare slabs gain in DFT. Band edges are those of the unstrained bulk crystals in HSE06, plus any spin–orbit shift from r²SCAN in VASP, lined up by the atoms' potentials in each slab's middle, and followed to the interface along any field there.", "check_against_measurements": {"summary": "The valence offsets were compared with published measurements on 103 pairs, whatever face was measured, and the conduction offsets on 40, many of them derived from measured gaps. They were 0.91 and 0.93 eV off (root mean square). Half of the valence offsets were within 0.38 eV, but 19 missed by over 1 eV, and the worst by 3.9 eV. Sorted afterwards, those with a face that is said to be made neutral by a partly filled plane, or with a warning of a field, did no better than predicting no change, and those with a gap of over 6 eV were about 1.2 eV off. The work and the dipole are unchecked. About a fifth of the library was added after this comparison: most of its magnets, ordered alloys and semimetals, every crystal of over 24 atoms, and those with Pr, Nd or a noble gas.", "properties": {"valence offset": {"bar": "missed, with a mean error in a change of 0.92 eV, against a bar of 0.35 and 1.76 for predicting no change", "least_change_taken_as_resolved": "0.95 eV"}, "conduction offset": {"bar": "missed, with a mean error in a change of 0.70 eV, against a bar of 0.35 and 1.42 for predicting no change", "least_change_taken_as_resolved": "0.95 eV"}}}, "warnings": ["Nothing tests how far the two crystals would react in time, or whether this interface could be grown. Other faces, endings or oxygen contents can give very different values."], "caution": "Some of these results are doubtful; see the notes after them.", "substrate": {"formula": "ZrSiO4", "space_group": "I4_1/amd", "lattice_lengths_A": [6.605, 6.605, 5.99], "face": "(110)", "cells_in_the_ending": 1, "outer_planes_before_relaxing": "O₂, ZrSi at 0.9 Å, O₂ at 1.7 Å, O₂ at 2.3 Å", "on_the_relaxed_bare_face": "each element's outermost atom lies at a depth of 0.0 Å for O, 0.8 Å for Si and 1.0 Å for Zr", "hse06_gap_eV": 6.49, "r2scan_rvv10_gap_without_spin_orbit_coupling_eV": 5.27, "spin_orbit_coupling_included": true, "bare_ionisation_energy_eV": 9.26, "bare_electron_affinity_eV": 2.78}, "film": {"formula": "SeO2", "space_group": "P4_2/mbc", "lattice_lengths_A": [8.244, 8.244, 5.059], "face": "(100)", "cells_in_the_ending": 1, "outer_planes_before_relaxing": "O, SeO₂ at 1.6 Å, SeO at 2.1 Å, SeO at 3.1 Å", "on_the_relaxed_bare_face": "each element's outermost atom lies at a depth of 0.0 Å for O and 1.6 Å for Se", "note": "The lattice lengths are the unstrained crystal's, and the bare levels the strained film's.", "hse06_gap_eV": 5.02, "r2scan_rvv10_gap_without_spin_orbit_coupling_eV": 4.0, "spin_orbit_coupling_included": true, "bare_ionisation_energy_eV": 9.18, "bare_electron_affinity_eV": 4.16}, "fit": "2 cells of SeO₂(100) on 3 of ZrSiO₄(110), with [011] along [1-10], in 83.9 Å² and 264 atoms; the film is strained by +5.0% and −4.2% in the plane and −0.3% along its normal", "values": {"valence_offset_eV": -0.2, "conduction_offset_eV": -1.67, "work_of_separation_J_per_m2": 0.48, "shortest_distance_across_A": 2.3, "interface_dipole_eV": -0.29, "alignment": "staggered (type II), with the lower conduction edge in SeO₂ and the higher valence edge in ZrSiO₄"}, "standard_errors": {}, "definitions": {"valence_offset_eV": "The film's valence edge less the substrate's.", "conduction_offset_eV": "The film's conduction edge less the substrate's.", "work_of_separation_J_per_m2": "The energy to part the interface into two relaxed slabs, with the film still strained.", "shortest_distance_across_A": "The shortest distance between an atom of the substrate and one of the film.", "interface_dipole_eV": "How far joining raises the film's levels against the substrate's, from where a common vacuum level puts them."}, "search": ["the learned potential PET-MAD, with D3's dispersion, relaxed 32 placings, and has a work of separation of 0.51 J/m² for this one", "ZrSiO₄ ends, before relaxing and in one cell of its face, in O₂, ZrSi at 0.9 Å, O₂ at 1.7 Å, O₂ at 2.3 Å", "SeO₂ ends, before relaxing and in one cell of its face, in O, SeO₂ at 1.6 Å, SeO at 2.1 Å, SeO at 3.1 Å"], "other_endings": [], "bonding": "shortest distance across 2.30 Å (O–Zr, the film's atom first); contacts within 1.17 times their covalent radii and 0.7 Å of both atoms' shortest: O–Zr 2.4 per nm² at 2.30–2.32 Å", "structure": {"cell_A": [[-7.864, 5.042, 0.0], [-0.918, -10.084, 0.0], [0.0, 0.0, 56.0]], "symbols": "O O Zr Si O O O O Zr Si O O O O Zr Si O O O O Zr Si O O O O Zr Si O O O O Zr Si O O O O Zr Si O O O O Zr Si O O O O Zr Si O O O O Zr Si O O O O Zr Si O O O O Zr Si O O O O Zr Si O O O O Zr Si O O O O Zr Si O O O O Zr Si O O O O Zr Si O O O O Zr Si O O O O Zr Si O O O O Zr Si O O O O Zr Si O O O O Zr Si O O O O Zr Si O O O O Zr Si O O O Se O O O Se Se O O O Se O O Se O O O Se Se O O O Se O O Se O O O Se Se O O O Se O O Se O O O Se Se O O O Se O O Se O O O Se Se O O O Se O O Se O O O Se Se O O O Se O O Se O O O Se Se O O O Se O O Se O O O Se Se O O O Se O O Se O O O Se Se O O O Se O O Se O O O Se Se O O O Se O", "substrate_atoms": 144, "positions_from_the_learned_potential_A": [[-6.9, 1.09, 7.55], [-4.18, -1.1, 7.54], [-2.78, -0.0, 8.58], [-4.39, -2.52, 8.34], [-8.06, 2.24, 9.28], [-3.05, -2.23, 9.29], [-1.91, -4.62, 9.98], [-1.33, -0.41, 9.99], [-1.62, -2.52, 10.81], [-5.55, 0.0, 10.84], [-3.37, -3.68, 11.7], [-7.72, 3.68, 11.69], [-2.63, -1.37, 12.29], [-0.6, -3.68, 12.29], [-4.39, -2.52, 13.16], [-2.77, -0.0, 13.16], [-4.08, -0.44, 14.02], [-7.02, 0.44, 14.02], [-0.31, -2.08, 14.63], [-2.92, -2.96, 14.63], [-5.55, -0.0, 15.49], [-1.62, -2.52, 15.49], [-1.76, -1.15, 16.35], [-1.47, -3.89, 16.35], [-6.56, 1.15, 16.97], [-4.54, -1.15, 16.97], [-0.46, -5.04, 17.83], [-4.39, -2.52, 17.83], [-8.01, 2.08, 18.69], [-3.09, -2.08, 18.69], [-1.93, -4.6, 19.3], [-1.3, -0.44, 19.3], [-1.62, -2.52, 20.16], [-5.55, -0.0, 20.16], [-3.37, -3.68, 21.02], [-7.72, 3.67, 21.02], [-2.64, -1.36, 21.62], [-0.58, -3.68, 21.63], [-4.39, -2.51, 22.52], [-2.81, 0.0, 22.49], [-4.15, -0.43, 23.3], [-7.01, 0.43, 23.39], [-0.27, -2.19, 24.01], [-2.93, -2.81, 24.01], [-3.31, -4.99, 24.81], [-1.6, -2.56, 24.98], [-1.39, -1.15, 25.82], [-1.74, -3.97, 25.78], [-2.27, -8.99, 7.55], [-6.5, 3.94, 7.54], [-6.01, -5.04, 8.58], [-6.71, 2.52, 8.34], [-3.43, -7.85, 9.28], [-5.36, 2.82, 9.29], [-4.23, 0.42, 9.98], [-4.56, -5.46, 9.99], [-4.85, -7.56, 10.81], [-0.0, 0.0, 10.84], [-5.68, 1.36, 11.7], [-3.09, -6.41, 11.69], [-5.87, -6.41, 12.29], [-2.91, 1.36, 12.29], [-6.71, 2.52, 13.16], [-6.01, -5.04, 13.16], [-7.31, -5.48, 14.02], [-1.47, 0.44, 14.02], [-3.55, -7.12, 14.63], [-5.24, 2.08, 14.63], [-7.86, 5.04, 15.49], [-3.93, 2.52, 15.49], [-5.0, -6.2, 16.35], [-3.79, 1.15, 16.35], [-1.93, -8.93, 16.97], [-6.85, 3.89, 16.97], [-2.77, -0.0, 17.83], [-6.71, 2.52, 17.83], [-3.38, -8.0, 18.69], [-5.4, 2.96, 18.69], [-4.24, 0.44, 19.3], [-4.54, -5.48, 19.3], [-3.93, 2.52, 20.16], [-7.86, 5.04, 20.16], [-5.69, 1.36, 21.03], [-3.09, -6.41, 21.01], [-5.86, -6.42, 21.63], [-2.92, 1.36, 21.62], [-6.69, 2.5, 22.51], [-6.0, -5.04, 22.47], [-7.33, -5.47, 23.32], [-1.49, 0.41, 23.35], [-3.51, -7.19, 23.93], [-5.27, 2.19, 24.03], [-5.57, 0.03, 24.83], [-3.87, 2.46, 24.9], [-4.66, -6.25, 25.76], [-3.83, 0.98, 25.56], [-4.59, -3.95, 7.55], [-1.87, -6.15, 7.54], [-0.46, -5.04, 8.58], [-2.08, -7.56, 8.34], [-5.74, -2.81, 9.28], [-0.73, -7.27, 9.29], [-7.46, -4.62, 9.98], [-6.88, -0.41, 9.99], [-7.17, -2.52, 10.81], [-3.23, -5.04, 10.84], [-1.05, -8.72, 11.7], [-5.41, -1.36, 11.69], [-8.18, -1.37, 12.29], [-6.15, -3.68, 12.29], [-2.08, -7.56, 13.16], [-8.32, -0.0, 13.16], [-1.76, -5.48, 14.02], [-4.7, -4.6, 14.02], [-5.86, -2.08, 14.63], [-8.47, -2.96, 14.63], [-3.23, -5.04, 15.49], [-7.16, -2.52, 15.49], [-7.31, -1.15, 16.35], [-7.02, -3.89, 16.35], [-4.24, -3.89, 16.97], [-2.22, -6.2, 16.97], [-6.01, -5.04, 17.83], [-2.08, -7.56, 17.83], [-5.7, -2.96, 18.69], [-0.77, -7.12, 18.69], [-7.48, -4.6, 19.3], [-6.85, -0.44, 19.3], [-7.16, -2.52, 20.16], [-3.23, -5.04, 20.16], [-1.06, -8.72, 21.02], [-5.41, -1.38, 21.0], [-8.18, -1.35, 21.65], [-6.15, -3.69, 21.6], [-2.08, -7.54, 22.5], [-0.47, -5.03, 22.52], [-1.79, -5.44, 23.36], [-4.69, -4.6, 23.33], [-5.88, -2.2, 23.94], [-8.54, -2.88, 24.02], [-0.03, -0.05, 24.69], [-7.18, -2.56, 24.91], [-7.01, -1.22, 25.81], [-7.36, -3.99, 25.74], [-2.36, -3.75, 48.46], [-2.08, -3.77, 46.9], [-0.84, -5.15, 46.77], [-1.08, -7.68, 46.75], [-3.66, -6.3, 46.5], [-5.26, -6.28, 46.2], [-1.04, -6.39, 45.53], [-6.85, 3.56, 45.11], [-4.41, 2.29, 45.24], [-5.29, -5.18, 44.79], [-6.39, -3.69, 44.83], [-1.12, -3.79, 44.16], [-6.48, -3.54, 43.22], [-1.36, -3.71, 42.56], [-2.82, -4.79, 42.44], [-2.92, -7.31, 42.57], [-8.19, -1.05, 42.21], [-7.03, -6.14, 41.94], [-2.88, -6.12, 41.22], [-4.51, -6.07, 40.95], [-6.17, 2.74, 40.61], [-6.94, -4.83, 40.7], [-5.52, -3.72, 40.63], [-2.33, -3.58, 40.03], [-5.21, -3.73, 39.03], [-2.02, -3.6, 38.42], [-0.92, -5.01, 38.45], [-1.06, -7.54, 38.35], [-3.52, -6.28, 38.1], [-5.14, -6.24, 37.83], [-0.97, -6.22, 37.12], [-6.75, 3.82, 36.85], [-4.31, 2.52, 36.6], [-5.1, -5.03, 36.5], [-6.21, -3.62, 36.53], [-1.07, -3.71, 35.9], [-6.5, -3.61, 34.92], [-1.37, -3.7, 34.29], [-2.8, -4.79, 34.23], [-2.93, -7.32, 34.33], [-8.19, -1.05, 33.99], [-7.03, -6.14, 33.72], [-2.88, -6.12, 33.0], [-4.48, -6.06, 32.7], [-6.16, 2.76, 32.35], [-6.97, -4.81, 32.5], [-5.52, -3.72, 32.37], [-2.25, -3.53, 31.69], [-5.27, -3.78, 30.76], [-2.14, -3.74, 30.09], [-1.12, -5.22, 30.16], [-1.06, -7.82, 29.78], [-3.66, -6.59, 29.9], [-5.19, -6.3, 29.43], [-0.91, -6.36, 28.76], [-7.0, 3.72, 28.13], [-4.44, 2.5, 28.16], [-4.66, -5.07, 28.23], [-5.46, -3.64, 27.48], [-4.55, -3.6, 26.13], [-2.82, -8.79, 48.46], [-2.54, -8.81, 46.9], [-0.38, -0.1, 46.77], [-0.62, -2.64, 46.75], [-3.2, -1.25, 46.5], [-4.8, -1.23, 46.2], [-0.58, -1.35, 45.53], [-7.31, -1.48, 45.11], [-4.87, -2.75, 45.24], [-4.84, -0.14, 44.79], [-5.94, 1.35, 44.83], [-1.58, -8.83, 44.16], [-6.02, 1.5, 43.22], [-1.82, -8.75, 42.56], [-2.36, 0.25, 42.44], [-2.46, -2.27, 42.57], [-7.74, 3.99, 42.21], [-6.57, -1.1, 41.94], [-2.43, -1.08, 41.22], [-4.05, -1.03, 40.95], [-6.62, -2.3, 40.61], [-6.48, 0.21, 40.7], [-5.06, 1.33, 40.63], [-2.79, -8.62, 40.03], [-4.76, 1.31, 39.03], [-2.48, -8.64, 38.42], [-0.46, 0.03, 38.45], [-0.6, -2.5, 38.35], [-3.06, -1.24, 38.1], [-4.68, -1.2, 37.83], [-0.51, -1.18, 37.12], [-7.21, -1.22, 36.85], [-4.77, -2.52, 36.6], [-4.65, 0.01, 36.5], [-5.75, 1.43, 36.53], [-1.53, -8.75, 35.9], [-6.05, 1.44, 34.92], [-1.83, -8.75, 34.29], [-2.35, 0.25, 34.23], [-2.47, -2.28, 34.33], [-7.74, 3.99, 33.99], [-6.57, -1.1, 33.72], [-2.43, -1.08, 33.0], [-4.03, -1.02, 32.72], [-6.62, -2.27, 32.36], [-6.51, 0.24, 32.49], [-5.08, 1.32, 32.36], [-2.72, -8.71, 31.68], [-4.86, 1.26, 30.74], [-2.56, -8.85, 30.08], [-0.51, -0.19, 30.04], [-0.65, -2.79, 29.63], [-3.06, -1.14, 29.96], [-4.64, -1.21, 29.55], [-0.69, -1.29, 28.61], [-7.17, -1.29, 28.68], [-4.34, -2.51, 28.35], [-4.66, -0.03, 28.18], [-5.84, 1.34, 28.16], [-6.27, 1.29, 26.58]], "relaxed_positions_A": [[-6.9, 1.09, 7.55], [-4.18, -1.1, 7.54], [-2.78, -0.0, 8.58], [-4.39, -2.52, 8.34], [-8.06, 2.24, 9.28], [-3.05, -2.23, 9.29], [-1.91, -4.62, 9.98], [-1.33, -0.41, 9.99], [-1.62, -2.52, 10.81], [-5.55, 0.0, 10.84], [-3.37, -3.68, 11.7], [-7.72, 3.68, 11.69], [-2.63, -1.37, 12.29], [-0.6, -3.68, 12.29], [-4.39, -2.52, 13.16], [-2.77, 0.0, 13.16], [-4.08, -0.44, 14.02], [-7.02, 0.44, 14.02], [-0.31, -2.08, 14.63], [-2.92, -2.96, 14.63], [-5.55, 0.0, 15.49], [-1.62, -2.52, 15.49], [-1.76, -1.15, 16.35], [-1.47, -3.89, 16.35], [-6.56, 1.15, 16.97], [-4.54, -1.15, 16.97], [-0.46, -5.04, 17.83], [-4.39, -2.52, 17.83], [-8.01, 2.08, 18.69], [-3.09, -2.08, 18.69], [-1.93, -4.6, 19.3], [-1.3, -0.44, 19.3], [-1.62, -2.52, 20.16], [-5.55, 0.0, 20.16], [-3.37, -3.68, 21.03], [-7.72, 3.68, 21.03], [-2.63, -1.36, 21.63], [-0.59, -3.68, 21.64], [-4.39, -2.51, 22.51], [-2.81, 0.0, 22.49], [-4.14, -0.43, 23.31], [-7.02, 0.44, 23.4], [-0.27, -2.18, 24.02], [-2.93, -2.81, 24.03], [-3.31, -4.99, 24.8], [-1.59, -2.55, 24.98], [-1.38, -1.14, 25.84], [-1.73, -3.96, 25.79], [-2.27, -8.99, 7.55], [-6.5, 3.94, 7.54], [-6.01, -5.04, 8.58], [-6.71, 2.52, 8.34], [-3.43, -7.85, 9.28], [-5.36, 2.82, 9.29], [-4.23, 0.42, 9.98], [-4.56, -5.46, 9.99], [-4.85, -7.56, 10.81], [-0.0, 0.0, 10.84], [-5.68, 1.36, 11.7], [-3.09, -6.41, 11.69], [-5.87, -6.41, 12.29], [-2.91, 1.36, 12.29], [-6.71, 2.52, 13.16], [-6.01, -5.04, 13.16], [-7.31, -5.48, 14.02], [-1.47, 0.44, 14.02], [-3.55, -7.12, 14.63], [-5.24, 2.08, 14.63], [-7.86, 5.04, 15.49], [-3.93, 2.52, 15.49], [-5.0, -6.2, 16.35], [-3.79, 1.15, 16.35], [-1.93, -8.93, 16.97], [-6.85, 3.89, 16.97], [-2.77, 0.0, 17.83], [-6.71, 2.52, 17.83], [-3.38, -8.0, 18.69], [-5.4, 2.96, 18.69], [-4.24, 0.44, 19.3], [-4.54, -5.48, 19.3], [-3.93, 2.52, 20.16], [-7.86, 5.04, 20.16], [-5.69, 1.36, 21.04], [-3.09, -6.41, 21.02], [-5.85, -6.42, 21.64], [-2.92, 1.37, 21.63], [-6.69, 2.5, 22.51], [-6.0, -5.04, 22.47], [-7.32, -5.47, 23.33], [-1.49, 0.41, 23.36], [-3.5, -7.2, 23.94], [-5.27, 2.18, 24.04], [-5.55, 0.03, 24.82], [-3.87, 2.46, 24.9], [-4.67, -6.24, 25.76], [-3.85, 1.0, 25.59], [-4.59, -3.95, 7.55], [-1.87, -6.15, 7.54], [-0.46, -5.04, 8.58], [-2.08, -7.56, 8.34], [-5.74, -2.81, 9.28], [-0.73, -7.27, 9.29], [-7.46, -4.62, 9.98], [-6.88, -0.41, 9.99], [-7.17, -2.52, 10.81], [-3.23, -5.04, 10.84], [-1.05, -8.72, 11.7], [-5.41, -1.36, 11.69], [-8.18, -1.37, 12.29], [-6.15, -3.68, 12.29], [-2.08, -7.56, 13.16], [-8.32, 0.0, 13.16], [-1.76, -5.48, 14.02], [-4.7, -4.6, 14.02], [-5.86, -2.08, 14.63], [-8.47, -2.96, 14.63], [-3.23, -5.04, 15.49], [-7.16, -2.52, 15.49], [-7.31, -1.15, 16.35], [-7.02, -3.89, 16.35], [-4.24, -3.89, 16.97], [-2.22, -6.2, 16.97], [-6.01, -5.04, 17.83], [-2.08, -7.56, 17.83], [-5.7, -2.96, 18.69], [-0.77, -7.12, 18.69], [-7.48, -4.6, 19.3], [-6.85, -0.44, 19.3], [-7.16, -2.52, 20.16], [-3.23, -5.04, 20.16], [-1.06, -8.72, 21.03], [-5.41, -1.37, 21.01], [-8.17, -1.36, 21.66], [-6.15, -3.69, 21.6], [-2.08, -7.54, 22.5], [-0.47, -5.03, 22.52], [-1.79, -5.44, 23.37], [-4.69, -4.6, 23.33], [-5.88, -2.2, 23.94], [-8.54, -2.88, 24.04], [-0.02, -0.05, 24.7], [-7.17, -2.56, 24.91], [-6.97, -1.24, 25.84], [-7.33, -3.99, 25.76], [-2.41, -3.75, 48.41], [-2.13, -3.77, 46.85], [-0.89, -5.15, 46.71], [-1.13, -7.68, 46.7], [-3.71, -6.3, 46.45], [-5.31, -6.28, 46.15], [-1.09, -6.39, 45.48], [-6.9, 3.56, 45.06], [-4.46, 2.28, 45.19], [-5.34, -5.19, 44.74], [-6.44, -3.7, 44.78], [-1.17, -3.79, 44.11], [-6.53, -3.54, 43.17], [-1.41, -3.71, 42.51], [-2.87, -4.8, 42.39], [-2.97, -7.31, 42.51], [-8.24, -1.06, 42.16], [-7.08, -6.14, 41.89], [-2.93, -6.12, 41.16], [-4.56, -6.08, 40.89], [-6.22, 2.74, 40.56], [-6.99, -4.83, 40.65], [-5.57, -3.72, 40.58], [-2.38, -3.58, 39.98], [-5.26, -3.74, 38.97], [-2.08, -3.6, 38.37], [-0.97, -5.02, 38.4], [-1.11, -7.54, 38.3], [-3.57, -6.29, 38.05], [-5.19, -6.25, 37.77], [-1.02, -6.22, 37.07], [-6.8, 3.82, 36.79], [-4.36, 2.52, 36.54], [-5.15, -5.04, 36.45], [-6.26, -3.62, 36.48], [-1.12, -3.71, 35.85], [-6.55, -3.61, 34.87], [-1.42, -3.71, 34.24], [-2.85, -4.8, 34.18], [-2.98, -7.33, 34.28], [-8.24, -1.06, 33.94], [-7.08, -6.14, 33.67], [-2.93, -6.12, 32.95], [-4.54, -6.06, 32.66], [-6.19, 2.77, 32.3], [-7.02, -4.82, 32.45], [-5.56, -3.73, 32.33], [-2.36, -3.47, 31.69], [-5.31, -3.8, 30.72], [-2.22, -3.71, 30.09], [-1.23, -5.2, 30.22], [-1.13, -7.8, 29.78], [-3.7, -6.6, 29.88], [-5.23, -6.3, 29.39], [-0.98, -6.32, 28.8], [-7.06, 3.71, 28.15], [-4.48, 2.5, 28.15], [-4.67, -5.07, 28.22], [-5.48, -3.65, 27.47], [-4.57, -3.58, 26.13], [-2.87, -8.79, 48.41], [-2.59, -8.81, 46.85], [-0.43, -0.11, 46.71], [-0.67, -2.64, 46.7], [-3.25, -1.26, 46.45], [-4.85, -1.24, 46.15], [-0.63, -1.35, 45.48], [-7.36, -1.49, 45.06], [-4.92, -2.76, 45.19], [-4.89, -0.14, 44.74], [-5.99, 1.35, 44.78], [-1.63, -8.83, 44.11], [-6.07, 1.5, 43.17], [-1.87, -8.76, 42.51], [-2.41, 0.25, 42.39], [-2.51, -2.27, 42.51], [-7.79, 3.98, 42.16], [-6.62, -1.1, 41.89], [-2.48, -1.08, 41.16], [-4.1, -1.03, 40.89], [-6.67, -2.3, 40.56], [-6.53, 0.21, 40.65], [-5.11, 1.32, 40.58], [-2.84, -8.63, 39.98], [-4.81, 1.31, 38.97], [-2.53, -8.64, 38.37], [-0.51, 0.02, 38.4], [-0.65, -2.5, 38.3], [-3.11, -1.25, 38.05], [-4.73, -1.21, 37.77], [-0.56, -1.18, 37.07], [-7.26, -1.23, 36.79], [-4.82, -2.53, 36.54], [-4.7, 0.01, 36.45], [-5.8, 1.42, 36.48], [-1.58, -8.76, 35.85], [-6.1, 1.43, 34.87], [-1.88, -8.75, 34.24], [-2.4, 0.24, 34.18], [-2.52, -2.28, 34.28], [-7.79, 3.98, 33.94], [-6.62, -1.1, 33.67], [-2.48, -1.08, 32.95], [-4.09, -1.01, 32.68], [-6.65, -2.28, 32.32], [-6.55, 0.24, 32.45], [-5.11, 1.32, 32.33], [-2.81, -8.71, 31.65], [-4.88, 1.24, 30.72], [-2.63, -8.83, 30.04], [-0.57, -0.17, 30.02], [-0.72, -2.79, 29.64], [-3.09, -1.1, 29.94], [-4.68, -1.2, 29.53], [-0.75, -1.29, 28.61], [-7.24, -1.22, 28.72], [-4.36, -2.5, 28.35], [-4.72, -0.03, 28.16], [-5.9, 1.34, 28.15], [-6.33, 1.29, 26.58]], "largest_force_eV_per_A": 0.09}, "notes_on_the_results": {"warnings": ["The joined cell has rearranged, moving an atom of O in SeO₂ by 2.1 Å, and another search could end elsewhere."]}, "run_times": ["structure search with the learned potential PET-MAD and D3 (264 atoms): 1,007 s on 16 vCPUs (AMD EPYC).", "r²SCAN+rVV10 potentials and edges of a bulk crystal in our DFT code, 2 runs (12 to 24 atoms): 5 to 6 s each on 16 vCPUs (AMD EPYC).", "HSE06 band edges of a bulk crystal in our DFT code, 2 runs (12 to 24 atoms): 9 to 14 s each on 16 vCPUs (AMD EPYC).", "r²SCAN+rVV10 relaxation of a slab in our DFT code, 3 runs (120 to 264 atoms): 133 to 2,951 s each on 16 vCPUs (AMD EPYC, Intel Xeon).", "r²SCAN+rVV10 single point of a slab in our DFT code (264 atoms): 415 s on 60 vCPUs (Intel Xeon).", "r²SCAN+rVV10 single point of a slab in our DFT code, 2 runs (120 to 144 atoms): 116 to 119 s each on 16 vCPUs (AMD EPYC)."]}